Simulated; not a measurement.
{"property": "local vibrational modes of a defect", "host": "wurtzite ZnO", "formula": "ZnO", "defect": "Al on a site of Zn paired with Cu on a site of Zn", "symbol": "Al_Zn–Cu_Zn", "charge": "+1", "space_group_of_the_host": "P6_3mc", "series": ["Local modes of Al on a site of Zn paired with another defect, in wurtzite ZnO", "Local modes of Al_Zn–Cu_Zn in wurtzite ZnO, by charge", "Local modes of Al_Zn–Cu_Zn(+1) across hosts"], "method": "Every value is calculated by DFT, and not measured, in the plane-wave PAW program VASP 6.6.1, and is in the meta-GGA r²SCAN unless it's under another method's name. The cell has 72 sites, on the lattice of r²SCAN in our DFT code, with one mean-value k-point, a cutoff of 500 eV and the PAW files Al, Cu_GW, O_GW_new and Zn_GW. Its charge has a uniform background, and its forces no correction for that. Each run began with a rough one in PBEsol, from neutral atoms, whose mismatch in charge can set off a BRMIX warning there. The form and spin that it starts from were the lowest at this charge in HSE06, in a search of many sites, shapes and spins in our DFT code, on an earlier build, in which this charge is stable for some Fermi levels. That leaves out states whose carrier spreads into the host's bands. Such a search misses a lower form in about 4% of cases. r²SCAN relaxed that start, and moved the light atom (Al#1) by ±0.02 Å along three axes. The other force constants began as the perfect supercell's in r²SCAN, with guessed springs for new bonds. Those that a local mode needs were then calculated, by further moves along it, until at least 95% of it lay along calculated moves. That analysis is by our own code. To compare methods, the screened hybrid HSE06 and the GGAs PBEsol and RPBE were each set to relax the defect in that cell, and to move it there along the highest of those modes, up to three (only the highest of a degenerate set), allowing for a small change in their shape. All keep that one lattice. Each method's own would change its values. There is no dispersion term, spin–orbit coupling, temperature or zero-point expansion of the lattice.", "lab_check": "For modes of heavier atoms, r²SCAN passed a check against 45 measured lines in semiconductors, with none in an oxide. It found no mode for one. Its harmonic values of the rest were 2.0% off on average and 9% at worst, and its changes between defects in one host were 8% off, with the right sign in 269 of the 270 that were over 3%. HSE06 was about 2% off, and PBEsol and RPBE 3 to 4% too low. Over both H and heavier atoms, 45 isotope shifts were 4.6% off. Most of the measured lines were read in abstracts, reviews and tables, and no mode in a gap of the host's bands was among them.", "known_error": "In 95 defects in oxides, nitrides and other crystals with wide gaps, a cell of about twice this size changed local modes by 0.5% on average and 2.6% at most, but for one that relaxed otherwise. A 2×2×2 k-mesh changed those of about 120 defects by 0.2% on average and 3% at most. Harder PAW files at 950 eV changed 115 defects' modes by 0.5% on average and 7% at most. Moving every atom changed three defects' by at most 0.2%. A mode near a band's edge can count as local in one cell and not in another, and one can be missed if it's weakly localised, above all in a gap, or if it lies mostly on a displaced neighbour. Under 1,000 cm⁻¹ HSE06's values, which come from its forces, are now and then rough. ", "definitions": "A local mode here lies outside the perfect crystal's phonon bands (over 1% above their top, or in a gap and 2.5% clear of them), and has at least 30% of its kinetic energy on the light atoms and their neighbours. The defect's other atoms may have modes of their own, which are given apart, and only where they were calculated and lie over 2% above the bands. The point group is that of the atoms within about 3 Å of the defect, to 0.05 Å. Modes that it makes degenerate are given as one, at their mean, since the cell's shape and its k-points can split them, and can lower the point group too. Wavenumbers are harmonic unless they're called anharmonic, and are for each element's commonest isotope. Whether a mode shows in infrared absorption or Raman scattering isn't calculated. A light atom's force constants and own wavenumbers are with every other atom held, along its three principal axes, and aren't lines of a spectrum. Its quartiles are those of the wavenumbers among which its kinetic energy along that axis is shared once all atoms move. Inside the host's bands these are rough, since they rest mostly on the perfect crystal's force constants, and are no sharp lines. A small v is a vacancy.", "structure_in_r²SCAN": {"shape": "One Al lies on a 4-fold site of Zn, with 4 O at 1.77 to 1.80 Å. One Cu lies on a 4-fold site of Zn, with 4 O at 1.91 to 2.22 Å. Those two atoms are 3.30 Å apart.", "point_group": "Cs", "atoms_Å": {"Al#1": "0.000 0.000 0.000", "O#2": "-0.006 -0.006 1.772", "O#3": "-1.466 0.847 -0.591", "O#4": "0.001 -1.692 -0.592", "O#5": "1.477 0.852 -0.566", "Cu#6": "1.789 1.030 2.580", "Zn#7": "-1.581 0.925 2.588"}, "largest_force_left_eV/Å": 0.007}, "electrons_in_r²SCAN": {"net_spin_μB": 1, "moments_in_the_atoms'_spheres_μB": {"Cu#6": 0.65}, "least_gap_within_one_spin_at_the_k_point_eV": 0.9, "energies_of_other_net_spins_above_it_unrelaxed_eV": {"3 μB": 2.18}}, "top_of_the_host's_phonon_bands_in_r²SCAN": "584 cm⁻¹, from the force constants of a perfect cell of 140 sites. Those lack the long-range field of the longest longitudinal optical waves, which may lie higher, or in a gap. Without that field a gap among the optical bands can also close, and a mode in it then isn't listed.", "local_modes": [{"r²SCAN_wavenumber_cm⁻¹": 716, "degeneracy": 1, "lies": "23% above the host's phonon bands", "motion": "It mainly stretches O#2–Al#1.", "shares_of_its_kinetic_energy": {"O#2": 0.56, "Al#1": 0.37}, "moves_for_a_longest_of_1": {"Al#1": "0.00 0.00 -0.63", "O#2": "-0.08 -0.05 1.00", "O#3": "0.10 -0.06 0.07", "O#4": "0.00 0.11 0.07", "O#5": "-0.08 -0.05 0.05"}, "changes_of_bonds_with_those_moves": {"Al#1–O#2": 1.62, "Al#1–O#4": -0.34, "Al#1–O#3": -0.34, "Al#1–O#5": -0.3}, "direction_of_Al#1's_move": "0° from the c axis", "isotopes_in_r²SCAN": [{"change": "¹⁸O in place of ¹⁶O at O#2", "wavenumber_cm⁻¹": 696, "shift_cm⁻¹": -20.4}], "by_method_cm⁻¹": {"r²SCAN": 716, "HSE06": 714, "PBEsol": 694, "RPBE": 714}, "methods'_range_as_%_of_their_mean": 3.2}, {"r²SCAN_wavenumber_cm⁻¹": 690, "degeneracy": 1, "lies": "18% above the host's phonon bands", "shares_of_its_kinetic_energy": {"Al#1": 0.39, "O#4": 0.28, "O#3": 0.26}, "moves_for_a_longest_of_1": {"Al#1": "-0.41 0.80 0.00", "O#2": "0.03 -0.05 -0.01", "O#3": "0.77 -0.49 0.32", "O#4": "0.04 -0.94 -0.33", "O#5": "-0.03 -0.08 0.02"}, "changes_of_bonds_with_those_moves": {"Al#1–O#4": 1.76, "Al#1–O#3": -1.68, "Al#1–O#5": -0.11}, "direction_of_Al#1's_move": "90° from the c axis", "by_method_cm⁻¹": {"r²SCAN": 690, "HSE06": 697, "PBEsol": 665, "RPBE": 692}, "methods'_range_as_%_of_their_mean": 4.7}, {"r²SCAN_wavenumber_cm⁻¹": 688, "degeneracy": 1, "lies": "18% above the host's phonon bands", "motion": "It mainly stretches O#5–Al#1.", "shares_of_its_kinetic_energy": {"Al#1": 0.38, "O#5": 0.33, "O#3": 0.13, "O#4": 0.09}, "moves_for_a_longest_of_1": {"Al#1": "-0.74 -0.38 -0.01", "O#2": "0.05 0.03 -0.05", "O#3": "0.53 -0.26 0.21", "O#4": "0.05 0.50 0.17", "O#5": "0.82 0.48 -0.31"}, "changes_of_bonds_with_those_moves": {"Al#1–O#4": -0.89, "Al#1–O#3": -1.05, "Al#1–O#5": 1.79}, "direction_of_Al#1's_move": "89° from the c axis", "isotopes_in_r²SCAN": [{"change": "¹⁸O in place of ¹⁶O at O#5", "wavenumber_cm⁻¹": 680, "shift_cm⁻¹": -8.4}], "by_method_cm⁻¹": {"r²SCAN": 688, "HSE06": 693, "PBEsol": 662, "RPBE": 690}, "methods'_range_as_%_of_their_mean": 4.6}, {"r²SCAN_wavenumber_cm⁻¹": 656, "degeneracy": 1, "lies": "12% above the host's phonon bands", "motion": "It's mostly a motion of other atoms, with under a tenth of its kinetic energy on Al#1.", "shares_of_its_kinetic_energy": {"O#5": 0.32, "O#4": 0.27, "O#3": 0.26, "O#2": 0.1, "Al#1": 0.02}, "moves_for_a_longest_of_1": {"Al#1": "-0.05 -0.01 0.20", "O#2": "-0.05 -0.03 0.57", "O#3": "-0.72 0.42 -0.31", "O#4": "0.00 -0.86 -0.32", "O#5": "0.82 0.48 -0.33"}, "changes_of_bonds_with_those_moves": {"Al#1–O#2": 0.37, "Al#1–O#4": 0.97, "Al#1–O#3": 0.92, "Al#1–O#5": 1.11}}, {"r²SCAN_wavenumber_cm⁻¹": 338, "degeneracy": 1, "lies": "in the gap between the host's phonon bands, from 269 to 379 cm⁻¹", "shares_of_its_kinetic_energy": {"O#2": 0.33, "O#5": 0.2, "Al#1": 0.1, "O#4": 0.08, "O#3": 0.07, "Zn#7": 0.03}, "moves_for_a_longest_of_1": {"Al#1": "-0.29 -0.18 -0.26", "O#2": "0.87 0.48 -0.14", "O#3": "-0.41 -0.24 -0.02", "O#4": "-0.41 -0.26 -0.02", "O#5": "-0.39 -0.20 -0.63", "Zn#7": "-0.14 0.04 0.06"}, "changes_of_bonds_with_those_moves": {"Al#1–O#2": 0.11}}, {"r²SCAN_wavenumber_cm⁻¹": 310, "degeneracy": 1, "lies": "in the gap between the host's phonon bands, from 269 to 379 cm⁻¹", "shares_of_its_kinetic_energy": {"Al#1": 0.31, "O#4": 0.12, "O#3": 0.11, "O#5": 0.08, "O#2": 0.04}, "moves_for_a_longest_of_1": {"Al#1": "-0.19 0.94 -0.29", "O#2": "-0.04 0.40 -0.26", "O#3": "-0.32 0.66 -0.23", "O#4": "-0.11 0.81 -0.09", "O#5": "-0.01 0.62 -0.22"}, "direction_of_Al#1's_move": "73° from the c axis"}, {"r²SCAN_wavenumber_cm⁻¹": 307, "degeneracy": 1, "lies": "in the gap between the host's phonon bands, from 269 to 379 cm⁻¹", "shares_of_its_kinetic_energy": {"Al#1": 0.29, "O#5": 0.13, "O#3": 0.09, "Zn#7": 0.07, "O#2": 0.07, "O#4": 0.07}, "moves_for_a_longest_of_1": {"Al#1": "0.81 -0.05 -0.59", "O#2": "0.37 -0.01 -0.52", "O#3": "0.63 -0.09 -0.31", "O#4": "0.49 -0.11 -0.39", "O#5": "0.73 0.09 -0.45", "Cu#6": "0.04 0.04 0.01", "Zn#7": "-0.22 0.11 0.21"}, "direction_of_Al#1's_move": "54° from the c axis"}], "light_atoms_in_r²SCAN": [{"atom": "Al#1", "neighbours_Å": {"O#2": 1.772, "O#4": 1.793, "O#3": 1.793, "O#5": 1.796}, "principal_axes": [{"axis": "-0.02 0.00 1.00", "force_constant_eV/Å²": 25.7, "own_wavenumber_cm⁻¹": 509, "quartiles_cm⁻¹": [270, 410, 720]}, {"axis": "-0.45 0.89 -0.01", "force_constant_eV/Å²": 24.8, "own_wavenumber_cm⁻¹": 500, "quartiles_cm⁻¹": [310, 400, 690]}, {"axis": "0.89 0.45 0.02", "force_constant_eV/Å²": 24.5, "own_wavenumber_cm⁻¹": 497, "quartiles_cm⁻¹": [310, 420, 690]}]}], "bonds_by_method_Å": {"mean from Al#1 to O#2, O#4, O#3 and O#5": {"r²SCAN": 1.789, "HSE06": 1.787, "PBEsol": 1.8, "RPBE": 1.789}}, "host_crystal": {"primitive_cell_Å": ["3.2354 0.0000 0.0000", "-1.6177 2.8020 0.0000", "0.0000 0.0000 5.2115"], "supercell_matrices": {"72 sites": [[-1, -3, -1], [1, 3, -1], [3, 0, -1]]}}, "run_times": ["r²SCAN relaxation, force constants and local modes, in VASP, in the small cell (72 atoms): 11,944 s on 16 vCPUs (AMD EPYC).", "HSE06 relaxation and displacements, in VASP, in the small cell (72 atoms): 18,127 s on 32 vCPUs (AMD EPYC).", "PBEsol relaxation and displacements, in VASP, in the small cell (72 atoms): 2,505 s on 16 vCPUs (AMD EPYC).", "RPBE relaxation and displacements, in VASP, in the small cell (72 atoms): 2,438 s on 16 vCPUs (AMD EPYC).", "r²SCAN single point at another spin, in VASP, in the small cell (72 atoms): 214 s on 16 vCPUs (AMD EPYC)."]}